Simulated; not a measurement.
{"property": "how strain changes a point defect's energies", "host": "wurtzite ZnO", "formula": "ZnO", "defect": "N on a site of O paired with an interstitial H", "symbol": "N_O–H_i", "method": "Plane-wave PAW DFT, in a supercell of 300 sites with one k-point at Γ, Gaussian smearing of 0.01 eV and no symmetry, at 0 K and without vibrations, dispersion or spin–orbit coupling. Each charge starts from its own lowest site, structure and spin, which a search of many sites, rebonded shapes and random moves had found in r²SCAN and HSE06, without strain and with an older build. HSE06 relaxed the atoms to 0.005 eV/Å without strain, and to 0.01 at each strain of the series. DD-r²SCAN, r²SCAN and HSEsol each moved the atoms again, without strain. Each method has its own lattice and elastic constants, and its cutoff's middle is 510 eV in HSE06, 570 eV in DD-r²SCAN, 570 eV in r²SCAN and 570 eV in HSEsol. DD-r²SCAN is a dielectric-dependent global hybrid on r²SCAN, whose 23.1% of exact exchange is the inverse of r²SCAN's optical permittivity. Each relaxed cell was searched for lower electronic states, with an open shell's net spin held. A strained one starts from the unstrained structure and magnetic order, so another form may come lower under strain. Dipoles come from the stress less the perfect supercell's, averaged over the defect's own symmetry. Charged formation energies have Kumagai and Oba's correction, with r²SCAN's static permittivity and its slope in the strain. Their dipoles take the band edge's own slope, in place of the program's estimated offset.", "known_error": "Against measurements, and as a share of their mean size, HSE06 missed the volumes of 12 dopants in Si, Ge, GaAs and diamond by 20% on average, the pressure shifts of 16 levels in Si, Ge, GaAs and InP by 19%, and the traceless dipoles of 6 defects in Si and diamond by 26%, with every clear sign right. Most of those levels' shifts are largely the band's own. No other host was checked, and so no oxide or nitride.", "definitions": "Strain and stress are positive in tension. The conventional cell's a lies along x and its b in the plane of x and y, and tensors are listed as xx, yy, zz, yz, xz and xy. The elastic dipole is minus the formation energy's slope in the strain, with the atoms' chemical potentials fixed. The relaxation volume is that energy's slope in the pressure, where 1 Å³ is 6.24 meV/GPa. It's the crystal's change of volume at a fixed number of sites. An atom's listed neighbours are only its nearest, and may leave out bonds that are over about a tenth longer. A charged defect's values depend on where its electrons go, and have the Fermi level tied to the valence band's top unless they name the conduction band. Where a strain splits either edge, dipoles and slopes take its mean, while the series takes the highest valence state and the lowest conduction one. Under biaxial strain the crystal is a film on the named plane with a free face, and under uniaxial stress a bar along the named direction with free sides, both by linear elasticity. Slopes are for the printed orientation under each equivalent plane or direction. The series takes at each sign the one that lowers the energy most, as if the defect could turn. Each charge is oriented and turned by itself, so the difference of two charges' printed slopes needn't be a level's. The values hold only for the printed form and its copies under the host's symmetry. Any form on an unlike site or along an unlike bond (basal instead of along c, or the reverse) wasn't strained, though it can lie close in energy and have slopes of the other sign.", "notes": ["By the search it can also take the charge +4, at which it wasn't strained.", "r²SCAN has no value for the charge +1, since an atom moved 0.61 Å from HSE06's structure."], "host_crystal": {"space_group": "P6_3mc", "a_b_c_Å": {"HSE06": [3.249, 3.249, 5.221], "DD-r²SCAN": [3.226, 3.226, 5.176], "r²SCAN": [3.236, 3.236, 5.211], "HSEsol": [3.215, 3.215, 5.167]}, "volume_per_atom_Å3": {"HSE06": 11.94, "DD-r²SCAN": 11.66, "r²SCAN": 11.81, "HSEsol": 11.57}, "bulk_modulus_GPa": {"HSE06": 145, "DD-r²SCAN": 158, "r²SCAN": 150, "HSEsol": 158}, "elastic_constants_in_HSE06_GPa": {"C11": 213, "C12": 121, "C13": 105, "C33": 219, "C44": 43, "C66": 46}, "band_gap_eV": {"HSE06": 2.52, "DD-r²SCAN": 3.41, "r²SCAN": 1.26, "HSEsol": 2.48}, "gap_under_pressure_meV_per_GPa": {"HSE06": 16.1, "DD-r²SCAN": 15.4, "r²SCAN": 10.3, "HSEsol": 14.6}, "dipole_to_add_per_unit_charge_for_the_conduction_band_in_HSE06_eV": [1.6, 1.6, 3.6, 0.0, 0.0, 0.0]}, "states": [{"charge": 1, "net_spin_μB": 1, "structure_in_HSE06": {"point_group_within_0.04_Å": "m", "in_words": "One N has 1 H at 1.02 Å, 2 Zn at 1.99 Å and 1 Zn at 2.35 Å, and lies on a site of O, which in the perfect crystal has 4 neighbours at a mean 1.98 Å. One H lies between the sites, with 1 N at 1.02 Å. The host's other largest moves are Zn by 0.70 Å and Zn by 0.39 Å. The largest moments, in μB, are 0.69 on N.", "nearest_atoms_Å": ["N 0.28 -0.16 0.40", "H -0.28 0.16 -0.40", "Zn 1.91 0.85 0.95", "Zn 0.22 -2.08 0.95", "Zn 0.32 -0.19 -2.39", "Zn -1.65 0.95 1.12"]}, "Bader_charges_and_volumes_in_HSE06": "N -1.02 e and 14.5 Å³; H +0.33 e and 2.9 Å³; the perfect host's O -1.31 e and 13.4 Å³; the perfect host's Zn +1.31 e and 10.4 Å³", "elastic_dipole_eV": {"HSE06": [8.3, 9.2, 7.4, 0.3, -0.4, 0.8], "DD-r²SCAN": [9.0, 9.9, 7.6, 0.2, -0.4, 0.8], "HSEsol": [7.7, 8.8, 7.2, 0.3, -0.5, 1.0]}, "relaxation_volume_Å3": {"HSE06": 9.2, "DD-r²SCAN": 8.9, "HSEsol": 8.0}, "relaxation_volume_with_the_Fermi_level_at_the_conduction_band_Å3": {"HSE06": 11.8, "DD-r²SCAN": 11.4, "HSEsol": 10.4}, "slopes_of_the_formation_energy": {"meV_per_%_of_biaxial_strain": {"(0 0 1)": {"HSE06": -104, "DD-r²SCAN": -111, "HSEsol": -93}}, "meV_per_%_of_strain_under_uniaxial_stress": {"[1 0 0], [0 1 0]": {"HSE06": -23, "DD-r²SCAN": -24, "HSEsol": -17}, "[1 1 0]": {"HSE06": -43, "DD-r²SCAN": -44, "HSEsol": -42}}}}, {"charge": 0, "net_spin_μB": 0, "structure_in_HSE06": {"point_group_within_0.1_Å": "m", "in_words": "One N has 1 H at 1.02 Å and 4 Zn at 2.03 to 2.04 Å, and lies 0.17 Å from a site of O, which in the perfect crystal has 4 neighbours at a mean 1.98 Å. One H lies between the sites, with 1 N at 1.02 Å.", "nearest_atoms_Å": ["N -0.42 0.24 0.16", "H 0.42 -0.24 -0.16", "Zn 1.07 1.38 0.92", "Zn -0.66 -1.62 0.92", "Zn -2.10 1.21 0.79", "Zn -0.64 0.37 -1.86"]}, "Bader_charges_and_volumes_in_HSE06": "N -1.50 e and 13.6 Å³; H +0.35 e and 2.6 Å³", "elastic_dipole_eV": {"HSE06": [1.1, 3.0, 3.9, -0.7, 1.2, 1.6], "DD-r²SCAN": [1.3, 3.2, 4.1, -0.8, 1.3, 1.6], "r²SCAN": [1.1, 2.9, 3.9, -0.7, 1.3, 1.5], "HSEsol": [1.1, 3.0, 4.0, -0.7, 1.3, 1.6]}, "relaxation_volume_Å3": {"HSE06": 3.0, "DD-r²SCAN": 3.0, "r²SCAN": 2.8, "HSEsol": 2.8}, "slopes_of_the_formation_energy": {"meV_per_%_of_biaxial_strain": {"(0 0 1)": {"HSE06": -3, "DD-r²SCAN": -3, "r²SCAN": 0, "HSEsol": 0}}, "meV_per_%_of_strain_under_uniaxial_stress": {"[1 0 0], [0 1 0]": {"HSE06": 13, "DD-r²SCAN": 13, "r²SCAN": 13, "HSEsol": 14}, "[1 1 0]": {"HSE06": -28, "DD-r²SCAN": -27, "r²SCAN": -26, "HSEsol": -27}}}}], "levels": [{"transition": "(+1/0)", "above_the_valence_band_eV": {"HSE06": 0.34, "DD-r²SCAN": 0.76, "HSEsol": 0.18}, "growth_of_its_distance_from_the_valence_band_meV_per_GPa": {"HSE06": -39, "DD-r²SCAN": -37, "HSEsol": -33}, "growth_of_its_distance_from_the_conduction_band_meV_per_GPa": {"HSE06": 55, "DD-r²SCAN": 53, "HSEsol": 47}}], "agreement_of_the_methods": "Each of the defect's volumes and slopes has 3 to 4 methods. Of the 10 that aren't close to zero, they agree on every sign, and their range is a median 12% of the largest size. They agree on the order of the charges' volumes.", "series_in_HSE06": {"hydrostatic_pressure": {"volume_change_%": [-1.5, 0.0, 1.5], "pressure_GPa": [2.25, 0.0, -2.1], "band_gap_eV": [2.559, 2.524, 2.489], "charge_+1": {"change_in_formation_energy_meV": [122, 0, -125], "the_same_at_the_conduction_band_meV": [157, 0, -160], "mean_distance_from_N_to_its_1_nearest_H_Å": [1.024, 1.024, 1.025], "mean_distance_from_H_to_its_1_nearest_N_Å": [1.024, 1.024, 1.025]}, "charge_0": {"change_in_formation_energy_meV": [40, 0, -40], "mean_distance_from_N_to_its_1_nearest_H_Å": [1.024, 1.025, 1.026], "mean_distance_from_H_to_its_1_nearest_N_Å": [1.024, 1.025, 1.026]}, "(+1/0)_above_the_valence_band_eV": [0.262, 0.343, 0.428]}, "biaxial_strain_on_(0 0 1)": {"strain_%": [-2.0, -1.0, 0.0, 1.0, 2.0], "stress_GPa": [-4.88, -2.39, 0.0, 2.27, 4.43], "volume_change_per_unit_strain": 1.04, "band_gap_eV": [2.508, 2.519, 2.524, 2.523, 2.516], "rise_of_the_valence_top_beyond_its_mean_slope_meV": [2, 1, 0, 1, 3], "charge_+1": {"change_in_formation_energy_meV": [182, 97, 0, -111, -234], "the_same_at_the_conduction_band_meV": [165, 92, 0, -112, -243], "mean_distance_from_N_to_its_1_nearest_H_Å": [1.019, 1.022, 1.024, 1.025, 1.026], "mean_distance_from_H_to_its_1_nearest_N_Å": [1.019, 1.022, 1.024, 1.025, 1.026]}, "charge_0": {"change_in_formation_energy_meV": [0, 1, 0, -4, -12], "mean_distance_from_N_to_its_1_nearest_H_Å": [1.024, 1.024, 1.025, 1.026, 1.026], "mean_distance_from_H_to_its_1_nearest_N_Å": [1.024, 1.024, 1.025, 1.026, 1.026]}, "(+1/0)_above_the_valence_band_eV": [0.162, 0.247, 0.343, 0.45, 0.566]}, "uniaxial_stress_along_[1 0 0]_unless_another_is_named": {"strain_%": [-1.0, 0.0, 1.0], "stress_GPa": [-1.33, 0.0, 1.3], "volume_change_per_unit_strain": 0.29, "band_gap_eV": [2.506, 2.524, 2.507], "rise_of_the_valence_top_beyond_its_mean_slope_meV": [17, 0, 16], "charge_+1": {"direction": ["[1 0 0]", null, "[1 1 0]"], "change_in_formation_energy_meV": [34, 0, -26], "the_same_at_the_conduction_band_meV": [16, 0, -43], "mean_distance_from_N_to_its_1_nearest_H_Å": [1.023, 1.024, 1.025], "mean_distance_from_H_to_its_1_nearest_N_Å": [1.023, 1.024, 1.025]}, "charge_0": {"direction": ["[1 0 0]", null, "[1 1 0]"], "change_in_formation_energy_meV": [-14, 0, -28], "mean_distance_from_N_to_its_1_nearest_H_Å": [1.025, 1.025, 1.025], "mean_distance_from_H_to_its_1_nearest_N_Å": [1.025, 1.025, 1.025]}, "(+1/0)_above_the_valence_band_eV": [0.295, 0.343, 0.342]}}, "run_times": ["HSE06 relaxation and search for lower states of the perfect supercell, in the DFT code (300 atoms): 42 s on one H200.", "HSE06 relaxation and search for lower states, in the DFT code, 2 runs (301 atoms): 48 to 66 s each on one H200.", "HSE06 relaxations and searches for lower states under strain of the perfect supercell, in the DFT code, 4 runs (300 atoms): 83 to 149 s each on one H200.", "HSE06 relaxations and searches for lower states under strain, in the DFT code, 2 runs (301 atoms): 317 to 375 s each on one H200.", "DD-r²SCAN relaxation and search for lower states of the perfect supercell, in the DFT code (300 atoms): 66 s on one H200.", "DD-r²SCAN relaxation and search for lower states, in the DFT code, 2 runs (301 atoms): 77 to 78 s each on one H200.", "r²SCAN relaxation and search for lower states of the perfect supercell, in the DFT code (300 atoms): 86 s on 32 vCPUs (AMD EPYC).", "r²SCAN relaxation and search for lower states, in the DFT code, 2 runs (301 atoms): 90 to 885 s each on 32 vCPUs (AMD EPYC, Intel Xeon).", "HSEsol relaxation and search for lower states of the perfect supercell, in the DFT code (300 atoms): 69 s on one H100.", "HSEsol relaxation and search for lower states, in the DFT code, 2 runs (301 atoms): 61 to 85 s each on one H200."]}